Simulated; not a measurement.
{"material": "Pm-3n V₃Si(100) on P4/nmm LaSF(001)", "family": "metals on semiconductors and insulators", "design": {"substrate": "LaSF", "film": "V3Si", "fit": 1}, "method": "One abrupt interface between two stoichiometric slabs in vacuum, at 0 K, with the film strained to the substrate. Indices are on the axes of each space group's standard setting. Each crystal was relaxed beforehand in r²SCAN+rVV10 in VASP. The learned potential PET-MAD ranked its faces and endings, and with D3 chose the arrangement, and but for magnetic metals and some other magnets set the film's thinning and inner displacements and each slab's far face, which DFT holds as they are. r²SCAN+rVV10 in our DFT code (PAW, 480 eV, dipole correction) relaxed up to 6 Å on each side of the interface, and the same atoms of each slab alone, for up to three pairs of endings. The values are those of the pair with the highest work of separation less the cost of its two cuts, which is the potential's less what the bare slabs gain in DFT. Band edges are those of the unstrained bulk crystals in HSE06, plus any spin–orbit shift from r²SCAN in VASP, lined up by the atoms' potentials in each slab's middle, and followed to the interface along any field there.", "check_against_measurements": {"summary": "The barriers were compared with published measurements on 249 pairs, whatever face was measured and with a pair's two barriers related by its measured gap, and were 0.45 eV off for electrons and 0.53 for holes (root mean square), with the largest misses on wide gaps. Their differences between two substrates under one metal beat predicting none, though for electrons only narrowly without the gaps of over 5 eV, but those between two metals on one substrate didn't: they were 0.44 eV off against 0.38, though 70% of those measured at 0.2 eV or more had the right sign. The works were compared with those of 62 pairs, mostly from liquid drops on ceramics or glass and then raised by 28% (the median by which the solid metals' calculated surface energies exceed their liquids' measured surface tensions), and were 0.76 J/m² too high on average, most of all on nitrides, SiC and diamond, and their differences were worse than predicting none (1.04 against 0.54 J/m²). The dipole is unchecked. Where two metals' barriers were calculated to differ by 0.65 eV or more, the measured difference was typically a third of that, so a ranking of metals is the calculation's, and may not hold in real contacts. The 25 electron barriers that were calculated at 0.6 eV or less, with 1.5 eV or more for holes, were 0.5 eV too low on average. About a fifth of the library was added after this comparison: most of its magnets, ordered alloys and semimetals, every crystal of over 24 atoms, and those with Pr, Nd or a noble gas. Eleven electron barriers with those metals, seven of them Cr's, were then 0.77 eV off, or 0.43 without Cr on BN, which was 2.2 eV too low. Three more were stopped unfinished.", "properties": {"electron barrier": {"bar": "missed, with an error in a change of substrate of 0.63 eV, against a bar of 0.40 and 1.31 for predicting no change", "least_change_taken_as_resolved": "0.65 eV"}, "hole barrier": {"bar": "missed, with an error in a change of substrate of 0.80 eV, against a bar of 0.40 and 1.71 for predicting no change", "least_change_taken_as_resolved": "0.8 eV"}}, "failed": {"a barrier's change between two metals on one substrate": "an error of 0.44 eV, against a bar of 0.40 and 0.38 for predicting no change", "work of separation": "an error in a change of 1.04 J/m², against a bar of 0.45 and 0.54 for predicting no change"}}, "known_limit": "Against measurements of liquid metals on crystals with a gap, this method's works of separation did worse than predicting no change. They are those of ideal, clean faces, and can be many times the measured ones, above all on diamond, SiC and nitrides.", "warnings": ["V₃Si is taken to have no magnetic order, and so has no spin here, whether or not r²SCAN would give it a moment.", "Nothing tests how far the two crystals would react in time, or whether this interface could be grown. Other faces, endings or oxygen contents can give very different values."], "caution": "Some of these results are doubtful; see the notes after them.", "substrate": {"formula": "LaSF", "space_group": "P4/nmm", "lattice_lengths_A": [4.039, 4.039, 6.932], "face": "(001)", "cells_in_the_ending": 1, "outer_planes_before_relaxing": "S, La at 0.8 Å, F₂ at 2.4 Å", "on_the_relaxed_bare_face": "each element's outermost atom lies at a depth of 0.0 Å for S, 0.9 Å for La and 2.5 Å for F", "hse06_gap_eV": 2.35, "r2scan_rvv10_gap_without_spin_orbit_coupling_eV": 1.82, "spin_orbit_coupling_included": true, "bare_ionisation_energy_eV": 7.01, "bare_electron_affinity_eV": 4.66}, "film": {"formula": "V3Si", "space_group": "Pm-3n", "lattice_lengths_A": [4.673, 4.673, 4.673], "face": "(100)", "cells_in_the_ending": 1, "outer_planes_before_relaxing": "V₂Si, V at 1.2 Å, V₂Si at 2.3 Å", "on_the_relaxed_bare_face": "each element's outermost atom lies at a depth of 0.0 Å for Si and 0.1 Å for V", "note": "The lattice lengths are the unstrained crystal's, and the bare levels the strained film's.", "bare_work_function_eV": 4.19}, "fit": "4 cells of V₃Si(100) on 5 of LaSF(001), with [001] along [120], in 81.6 Å² and 170 atoms; the film is strained by −3.4% and −3.4% in the plane and +2.6% along its normal", "values": {"electron_barrier_eV": -0.09, "hole_barrier_eV": 2.45, "work_of_separation_J_per_m2": 1.5, "shortest_distance_across_A": 2.37, "interface_dipole_eV": -0.37}, "standard_errors": {"electron_barrier_eV": 0.2, "hole_barrier_eV": 0.2, "interface_dipole_eV": 0.2}, "definitions": {"electron_barrier_eV": "The substrate's conduction edge less the Fermi level.", "hole_barrier_eV": "The Fermi level less the substrate's valence edge.", "work_of_separation_J_per_m2": "The energy to part the interface into two relaxed slabs, with the film still strained.", "shortest_distance_across_A": "The shortest distance between an atom of the substrate and one of the film.", "interface_dipole_eV": "How far joining raises the film's levels against the substrate's, from where a common vacuum level puts them.", "standard_errors": "Rough allowances for tied endings, a field in a slab, charge in r²SCAN's bands or a semimetal's gap on the k-mesh. They aren't statistical, and leave out the method's own error."}, "search": ["the learned potential PET-MAD, with D3's dispersion, relaxed 32 placings of 2 pairs of endings, and has a work of separation of 1.67 J/m² for this one", "LaSF ends, before relaxing and in one cell of its face, in S, La at 0.8 Å, F₂ at 2.4 Å", "V₃Si ends, before relaxing and in one cell of its face, in V₂Si, V at 1.2 Å, V₂Si at 2.3 Å"], "other_endings": ["in the same DFT with V₃Si ending in V, V₂Si at 1.2 Å, V at 2.3 Å, which ranks 0.07 J/m² behind: electron barrier −0.14 eV, hole barrier 2.50 eV, dipole −0.88 eV and work of separation 1.47 J/m², with a bare work function of 3.63 eV for V₃Si and V–S nearest across (its joined cell's furthest atom, of S, moved 0.61 Å; less sure, for charge in r²SCAN's own bands and a negative barrier)"], "bonding": "shortest distance across 2.37 Å (V–S, the film's atom first); contacts within 1.17 times their covalent radii and 0.7 Å of both atoms' shortest: V–S 11.0 per nm² at 2.37–2.92 Å, Si–S 1.2 per nm² at 2.47 Å, Si–La 3.7 per nm² at 3.28–3.57 Å, V–La 4.9 per nm² at 3.28–4.10 Å", "structure": {"cell_A": [[4.039, 8.077, 0.0], [-8.077, 4.039, 0.0], [0.0, 0.0, 44.8]], "symbols": "S La F F La S S La F F La S S La F F La S S La F F La S S La F F La S S La F F La S S La F F La S S La F F La S S La F F La S S La F F La S S La F F La S S La F F La S S La F F La S S La F F La S S La F F La S V V V Si V V V Si V V V Si V V V Si V V V Si V V V Si V V V Si V V V Si V V V Si V V V Si V V V Si V V V Si V V V Si V V V Si V V V Si V V V Si V V V Si V V V Si V V V Si V V V Si", "substrate_atoms": 90, "positions_from_the_learned_potential_A": [[-2.02, 4.04, 6.65], [-4.03, 6.05, 7.55], [-4.03, 4.03, 9.17], [-2.02, 6.05, 9.16], [-2.02, 4.04, 10.77], [-4.04, 6.06, 11.59], [-2.02, 4.04, 13.7], [-4.04, 6.06, 14.52], [-4.04, 4.04, 16.11], [-2.02, 6.06, 16.11], [-2.02, 4.04, 17.7], [-4.04, 6.06, 18.53], [-2.02, 4.04, 20.63], [-4.04, 6.03, 21.4], [-4.04, 3.99, 23.16], [-1.94, 5.95, 23.06], [-1.93, 4.07, 24.81], [-3.92, 6.02, 25.51], [-2.02, 8.08, 6.65], [-4.03, 10.09, 7.55], [-4.03, 8.07, 9.17], [-2.02, 10.09, 9.16], [-2.02, 8.08, 10.77], [-4.04, 10.1, 11.59], [-2.02, 8.08, 13.7], [-4.04, 10.1, 14.52], [-4.04, 8.08, 16.11], [-2.02, 10.1, 16.11], [-2.02, 8.08, 17.7], [-4.04, 10.1, 18.53], [-2.02, 8.08, 20.63], [-4.04, 10.1, 21.38], [-4.07, 8.1, 23.13], [-2.14, 10.1, 23.1], [-2.04, 7.95, 24.45], [-4.21, 10.78, 26.11], [-6.06, 4.04, 6.65], [0.0, 2.01, 7.55], [-4.03, 12.11, 9.17], [-6.06, 6.05, 9.16], [-6.06, 4.04, 10.77], [-0.0, 2.02, 11.59], [-6.06, 4.04, 13.7], [-0.0, 2.02, 14.52], [0.0, 0.0, 16.11], [-6.06, 6.06, 16.11], [-6.06, 4.04, 17.7], [-0.0, 2.02, 18.53], [-6.06, 4.04, 20.63], [0.01, 2.05, 21.42], [-8.07, 4.05, 23.06], [-6.02, 6.07, 23.08], [-6.06, 4.06, 24.64], [-0.04, 2.03, 25.42], [-6.06, 8.08, 6.65], [0.0, 6.05, 7.55], [0.01, 4.03, 9.17], [2.02, 6.05, 9.16], [-6.06, 8.08, 10.77], [0.0, 6.06, 11.59], [2.02, 4.04, 13.7], [0.0, 6.06, 14.52], [-0.0, 4.04, 16.11], [2.02, 6.06, 16.11], [2.02, 4.04, 17.7], [0.0, 6.06, 18.53], [2.02, 4.04, 20.63], [0.02, 6.02, 21.39], [0.06, 4.06, 23.13], [2.14, 6.04, 23.11], [-6.0, 8.03, 24.72], [0.33, 6.11, 25.55], [2.02, 8.08, 6.65], [0.0, 10.09, 7.55], [0.01, 8.07, 9.17], [-2.02, 2.02, 9.16], [2.02, 8.08, 10.77], [0.0, 10.1, 11.59], [2.02, 8.08, 13.7], [0.0, 10.1, 14.52], [-0.0, 8.08, 16.11], [-2.02, 2.02, 16.11], [2.02, 8.08, 17.7], [0.0, 10.1, 18.53], [2.02, 8.08, 20.63], [-4.06, 2.05, 21.39], [-0.02, 8.07, 23.02], [-2.1, 2.13, 23.1], [1.98, 8.17, 24.43], [-0.53, 9.88, 25.69], [-3.59, 10.99, 38.15], [-2.04, 9.04, 36.99], [-5.13, 2.85, 37.01], [-4.59, 8.97, 37.01], [-3.58, 10.99, 35.91], [-3.6, 8.48, 34.64], [-1.55, 7.45, 34.64], [-1.56, 9.98, 34.63], [-3.58, 10.99, 33.45], [-2.06, 9.01, 32.25], [-5.11, 2.88, 32.26], [-4.59, 8.98, 32.27], [-3.58, 10.99, 31.03], [-3.61, 8.5, 29.88], [-1.59, 7.48, 29.97], [-1.55, 9.98, 29.85], [-3.59, 10.97, 28.53], [-2.11, 9.06, 27.5], [-4.9, 3.0, 27.69], [-4.74, 8.88, 27.65], [-5.61, 6.95, 38.15], [-4.06, 5.0, 36.99], [-3.11, 6.89, 37.01], [-6.61, 4.93, 37.01], [-5.6, 6.95, 35.91], [-5.62, 4.44, 34.64], [-3.57, 3.41, 34.64], [-3.58, 5.95, 34.63], [-5.6, 6.95, 33.45], [-4.08, 4.94, 32.29], [-3.09, 6.96, 32.27], [-6.62, 4.93, 32.29], [-5.6, 6.95, 31.09], [-5.59, 4.42, 30.02], [-3.54, 3.4, 29.95], [-3.59, 5.95, 29.92], [-5.63, 6.95, 28.72], [-4.06, 4.88, 27.64], [-3.17, 7.0, 27.59], [-6.5, 4.93, 27.77], [0.45, 8.97, 38.15], [2.0, 7.02, 36.99], [-1.09, 0.83, 37.01], [-0.56, 6.95, 37.01], [0.46, 8.97, 35.91], [0.44, 6.46, 34.64], [2.49, 5.43, 34.64], [2.47, 7.96, 34.63], [0.45, 8.97, 33.45], [1.98, 6.98, 32.23], [-1.08, 0.85, 32.25], [-0.55, 6.96, 32.28], [0.47, 8.96, 31.02], [0.42, 6.47, 29.89], [2.47, 5.44, 29.93], [2.48, 7.94, 29.8], [0.51, 8.93, 28.54], [1.86, 6.93, 27.5], [-0.94, 0.82, 27.44], [-0.73, 7.0, 27.68], [-1.57, 4.93, 38.15], [-0.02, 2.98, 36.99], [0.93, 4.87, 37.01], [-2.58, 2.92, 37.01], [-1.56, 4.93, 35.91], [-1.58, 2.42, 34.64], [0.47, 1.39, 34.64], [0.46, 3.93, 34.63], [-1.56, 4.93, 33.45], [-0.05, 2.92, 32.29], [0.96, 4.94, 32.28], [-2.57, 2.9, 32.29], [-1.58, 4.94, 31.09], [-1.55, 2.38, 29.98], [0.46, 1.38, 29.94], [0.44, 3.93, 29.98], [-1.58, 4.96, 28.7], [0.08, 2.98, 27.62], [0.75, 4.87, 27.64], [-2.42, 2.91, 27.73]], "relaxed_positions_A": [[-2.02, 4.04, 6.65], [-4.03, 6.05, 7.55], [-4.03, 4.03, 9.17], [-2.02, 6.05, 9.16], [-2.02, 4.04, 10.77], [-4.04, 6.06, 11.59], [-2.02, 4.04, 13.7], [-4.04, 6.06, 14.52], [-4.04, 4.04, 16.11], [-2.02, 6.06, 16.11], [-2.02, 4.04, 17.7], [-4.04, 6.06, 18.53], [-2.02, 4.04, 20.63], [-4.02, 6.04, 21.44], [-4.03, 4.06, 23.04], [-1.93, 6.02, 23.15], [-1.95, 4.01, 24.72], [-3.92, 5.84, 25.6], [-2.02, 8.08, 6.65], [-4.03, 10.09, 7.55], [-4.03, 8.07, 9.17], [-2.02, 10.09, 9.16], [-2.02, 8.08, 10.77], [-4.04, 10.1, 11.59], [-2.02, 8.08, 13.7], [-4.04, 10.1, 14.52], [-4.04, 8.08, 16.11], [-2.02, 10.1, 16.11], [-2.02, 8.08, 17.7], [-4.04, 10.1, 18.53], [-2.02, 8.08, 20.63], [-4.05, 10.1, 21.42], [-3.99, 8.05, 23.16], [-2.15, 10.09, 23.09], [-2.02, 8.04, 24.69], [-4.3, 10.46, 25.63], [-6.06, 4.04, 6.65], [0.0, 2.01, 7.55], [-4.03, 12.11, 9.17], [-6.06, 6.05, 9.16], [-6.06, 4.04, 10.77], [0.0, 2.02, 11.59], [-6.06, 4.04, 13.7], [0.0, 2.02, 14.52], [0.0, 0.0, 16.11], [-6.06, 6.06, 16.11], [-6.06, 4.04, 17.7], [0.0, 2.02, 18.53], [-6.06, 4.04, 20.63], [0.01, 2.04, 21.43], [-8.09, 4.09, 22.99], [-6.0, 6.05, 23.08], [-6.11, 4.03, 24.62], [-0.06, 1.93, 25.45], [-6.06, 8.08, 6.65], [0.0, 6.05, 7.55], [0.01, 4.03, 9.17], [2.02, 6.05, 9.16], [-6.06, 8.08, 10.77], [0.0, 6.06, 11.59], [2.02, 4.04, 13.7], [0.0, 6.06, 14.52], [0.0, 4.04, 16.11], [2.02, 6.06, 16.11], [2.02, 4.04, 17.7], [0.0, 6.06, 18.53], [2.02, 4.04, 20.63], [0.01, 6.03, 21.43], [0.04, 4.01, 23.09], [2.04, 6.02, 22.99], [-5.94, 8.0, 24.7], [0.36, 5.88, 25.6], [2.02, 8.08, 6.65], [0.0, 10.09, 7.55], [0.01, 8.07, 9.17], [-2.02, 2.02, 9.16], [2.02, 8.08, 10.77], [0.0, 10.1, 11.59], [2.02, 8.08, 13.7], [0.0, 10.1, 14.52], [0.0, 8.08, 16.11], [-2.02, 2.02, 16.11], [2.02, 8.08, 17.7], [0.0, 10.1, 18.53], [2.02, 8.08, 20.63], [-4.07, 2.04, 21.43], [-0.08, 8.03, 23.05], [-2.06, 2.09, 23.02], [1.95, 8.11, 24.45], [-0.15, 10.13, 25.41], [-3.45, 10.55, 38.38], [-1.9, 8.6, 37.22], [-4.99, 2.41, 37.23], [-4.46, 8.53, 37.24], [-3.44, 10.55, 36.14], [-3.46, 8.03, 34.87], [-1.41, 7.01, 34.87], [-1.42, 9.54, 34.86], [-3.44, 10.55, 33.68], [-1.92, 8.55, 32.48], [-4.96, 2.44, 32.48], [-4.46, 8.53, 32.49], [-3.45, 10.55, 31.26], [-3.48, 8.05, 30.12], [-1.41, 7.01, 30.15], [-1.4, 9.55, 30.14], [-3.45, 10.55, 28.76], [-1.94, 8.55, 27.93], [-4.91, 2.34, 27.68], [-4.49, 8.52, 27.82], [-5.47, 6.51, 38.38], [-3.92, 4.56, 37.22], [-2.97, 6.45, 37.23], [-6.47, 4.49, 37.24], [-5.46, 6.51, 36.14], [-5.48, 4.0, 34.87], [-3.43, 2.97, 34.87], [-3.44, 5.5, 34.86], [-5.46, 6.51, 33.68], [-3.93, 4.51, 32.47], [-2.95, 6.49, 32.49], [-6.47, 4.48, 32.48], [-5.47, 6.51, 31.28], [-5.47, 4.0, 30.11], [-3.4, 2.96, 30.13], [-3.45, 5.51, 30.08], [-5.49, 6.52, 28.79], [-3.94, 4.48, 27.72], [-3.0, 6.54, 27.75], [-6.4, 4.45, 27.86], [0.59, 8.53, 38.38], [2.14, 6.58, 37.22], [-0.95, 0.39, 37.23], [-0.42, 6.51, 37.24], [0.6, 8.53, 36.14], [0.58, 6.02, 34.87], [2.63, 4.99, 34.87], [2.61, 7.52, 34.86], [0.59, 8.53, 33.68], [2.12, 6.54, 32.47], [-0.93, 0.41, 32.45], [-0.41, 6.51, 32.48], [0.63, 8.51, 31.27], [0.55, 6.02, 30.08], [2.62, 4.99, 30.11], [2.63, 7.51, 30.0], [0.65, 8.5, 28.76], [2.12, 6.53, 27.56], [-0.83, 0.42, 27.6], [-0.5, 6.57, 27.81], [-1.43, 4.49, 38.38], [0.12, 2.54, 37.22], [1.07, 4.43, 37.23], [-2.44, 2.47, 37.24], [-1.42, 4.49, 36.14], [-1.44, 1.98, 34.87], [0.61, 0.95, 34.87], [0.59, 3.48, 34.86], [-1.43, 4.49, 33.68], [0.11, 2.49, 32.47], [1.09, 4.47, 32.46], [-2.43, 2.47, 32.49], [-1.44, 4.49, 31.28], [-1.42, 1.96, 30.14], [0.63, 0.95, 30.1], [0.58, 3.49, 30.11], [-1.45, 4.51, 28.76], [0.14, 2.54, 27.74], [1.0, 4.5, 27.77], [-2.38, 2.45, 27.9]], "largest_force_eV_per_A": 0.043}, "notes_on_the_results": {"warnings": ["The Fermi level has reached r²SCAN's own conduction band, whose carriers hold it back, so the barriers are less sure. The edges are read just behind the relaxed atoms.", "A negative barrier's size isn't reliable, since the edges were corrected after the charge had settled, and the k-mesh misses the band's extremum. It means that there is little or no barrier, and that the other is about the gap."]}, "run_times": ["structure search with the learned potential PET-MAD and D3 (170 atoms): 299 s on 16 vCPUs (AMD EPYC).", "r²SCAN+rVV10 potentials and edges of a bulk crystal in our DFT code (6 atoms): 9 s on 16 vCPUs (Intel Xeon).", "HSE06 band edges of a bulk crystal in our DFT code (6 atoms): 19 s on 16 vCPUs (Intel Xeon).", "r²SCAN+rVV10 relaxation of a slab in our DFT code, 7 runs (80 to 170 atoms): 45 to 4,044 s each on 16 vCPUs (AMD EPYC, Intel Xeon).", "r²SCAN+rVV10 single point of a slab in our DFT code, 2 runs (170 atoms): 328 to 485 s each on 60 vCPUs (Intel Xeon).", "r²SCAN+rVV10 single point of a slab in our DFT code, 3 runs (80 to 90 atoms): 38 to 112 s each on 16 vCPUs (AMD EPYC, Intel Xeon)."]}